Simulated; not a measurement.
{"formula": "Fr4CmO4", "space_group": "C2/m", "property": "magnetic ordering temperature, exchange couplings and magnons", "method": {"name": "r²SCAN+rVV10 fit to collinear orders' energies, with a classical Monte Carlo", "program": "The DFT code and UppASD 6.0.2", "known_error": "Our tests had too few crystals with such spins to give its error."}, "notes": ["The couplings are from the energies of collinear orders, with the relaxed crystal held. 14 runs were made, in cells of up to 36 atoms. The k-meshes have 24 to 48 points.", "The Curie–Weiss temperature is much rougher than an ordering temperature, and can have the wrong sign where couplings compete.", "With the same couplings, quantum spins S would have mean-field and Curie–Weiss temperatures (S + 1)/S times as large as these classical ones.", "The remaining notes are on the crystal's structure and ground state.", "Nearly all the compounds of Cm and Fr from which the hull is built are copies of like elements' compounds, so a missing competing phase is likelier than usual.", "r²SCAN+rVV10 can choose the wrong magnetic order, or give one to a crystal that really has none."], "caution": "Some of these results are doubtful; see the notes after them.", "values": {"neel_temperature_K": null}, "structure": {"cell": {"a": 14.033, "b": 3.825, "c": 10.273, "beta": 122.53}, "sites": [["Fr", "4i", 0.2069, 0, 0.8081], ["Fr", "4i", 0.4065, 0, 0.6194], ["Cm", "2a", 0, 0, 0], ["O", "4i", 0.1434, 0, 0.2249], ["O", "4i", 0.4273, 0, 0.0682]], "relaxed_in": "r²SCAN+rVV10", "starting_structure": "a guess, made by putting other elements into another crystal's structure, with its cell estimated from like compounds, by learned potentials and a fit to DFT's volumes"}, "ground_state": {"method": "r²SCAN+rVV10", "program": "dft", "energy_above_hull_meV_per_atom": 0, "magnetic_order": "antiferromagnetic"}, "notes_on_the_results": {"notes": ["Because of the f moments of Cm, none of the figures below is given as a value.", "They are fitted to E = −Σ J e·e over pairs of unit vectors, so a positive J favours parallel spins. There are 4 couplings, out to 9.0 Å, which take in those of longer bonds. Of the couplings, 2 are too small to tell from none, and taken as none. The fit misses the energies by 0.15 meV per spin, where those energies span 11 meV per spin. So large a misfit could hide weak couplings that matter, so the results are rough. The spins are Cm 6.0 μB, by the orders' net moments. Spin–orbit coupling is left out, and the functional describes the f moments of Cm badly, so what follows may be far from the truth.", "The chief couplings in meV, each with the first atom's number of such neighbours and how their spins lie: Cm–Cm −5.10 (2 at 3.82 Å, opposed), +0.34 (4 at 8.99 Å, half opposed).", "All of one atom's couplings add up to: Cm +10.2 meV. In such a sum each counts as positive where it favours this order. In the model, parallel spins lie 9.5 meV per spin above this order, with the structure held.", "This order isn't quite stable in the model, but cooling it in UppASD finds nothing that is lower by a thousandth of its energy.", "In a classical Monte Carlo (UppASD) it orders at 3.7 K, against 39 K in mean field. In two directions or three the order has next to no stiffness against a slow twist, since its couplings are weak there, or cancel. The Monte Carlo's figure then rests on what little holds the order together, and on the shape of the sample that was simulated, so it isn't given as a value. Whether and where the real crystal orders would also depend on quantum fluctuations and on the anisotropy, which is left out. The Curie–Weiss temperature is −34 K for these classical spins.", "Magnons, by UppASD's linear spin-wave theory without anisotropy: their band is 3.6 meV wide, and long waves travel at 1.9 km/s in the fastest direction. The long waves' speed in the slowest direction couldn't be settled.", "The remaining notes are on the crystal's structure and ground state.", "At its size, the gap in r²SCAN+rVV10 is typically 20 to 40% too narrow, by our tests, and can be under half the real one."]}, "run_times": {"this_property": ["r²SCAN+rVV10 single point, 14 runs (spin-polarised): from 25 s (18 atoms, 42 k-points) to 4.7 min (36 atoms, 24 k-points) on 16 vCPUs, summing to 28 min.", "UppASD, classical Heisenberg Monte Carlo temperature scan with the model's ground state and spin waves (2 spins and 6 couplings per cell, supercells of some thousands of spins): 27 s on 16 vCPUs (Intel Xeon).", "Together these used 7.7 vCPU-hours."]}}